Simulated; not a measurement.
{"material": "Pnma Sr₂Sn(101) on P-42₁m BaS₃(100)", "family": "junctions of semiconductors and insulators", "design": {"substrate": "BaS3", "film": "Sr2Sn", "fit": 1}, "method": "One abrupt interface between two stoichiometric slabs in vacuum, at 0 K, with the film strained to the substrate. Indices are on the axes of each space group's standard setting. Each crystal was relaxed beforehand in r²SCAN+rVV10 in VASP. The learned potential PET-MAD ranked its faces and endings, and with D3 chose the arrangement, and but for magnetic metals and some other magnets set the film's thinning and inner displacements and each slab's far face, which DFT holds as they are. r²SCAN+rVV10 in our DFT code (PAW, 480 eV, dipole correction) relaxed up to 6 Å on each side of the interface, and the same atoms of each slab alone, for up to three pairs of endings. The values are those of the pair with the highest work of separation less the cost of its two cuts, which is the potential's less what the bare slabs gain in DFT. Band edges are those of the unstrained bulk crystals in HSE06, plus any spin–orbit shift from r²SCAN in VASP, lined up by the atoms' potentials in each slab's middle, and followed to the interface along any field there.", "check_against_measurements": {"summary": "The valence offsets were compared with published measurements on 103 pairs, whatever face was measured, and the conduction offsets on 40, many of them derived from measured gaps. They were 0.91 and 0.93 eV off (root mean square). Half of the valence offsets were within 0.38 eV, but 19 missed by over 1 eV, and the worst by 3.9 eV. Sorted afterwards, those with a face that is said to be made neutral by a partly filled plane, or with a warning of a field, did no better than predicting no change, and those with a gap of over 6 eV were about 1.2 eV off. The work and the dipole are unchecked. About a fifth of the library was added after this comparison: most of its magnets, ordered alloys and semimetals, every crystal of over 24 atoms, and those with Pr, Nd or a noble gas.", "properties": {"valence offset": {"bar": "missed, with a mean error in a change of 0.92 eV, against a bar of 0.35 and 1.76 for predicting no change", "least_change_taken_as_resolved": "0.95 eV"}, "conduction offset": {"bar": "missed, with a mean error in a change of 0.70 eV, against a bar of 0.35 and 1.42 for predicting no change", "least_change_taken_as_resolved": "0.95 eV"}}}, "warnings": ["Nothing tests how far the two crystals would react in time, or whether this interface could be grown. Other faces, endings or oxygen contents can give very different values."], "caution": "Some of these results are doubtful; see the notes after them.", "substrate": {"formula": "BaS3", "space_group": "P-42_1m", "lattice_lengths_A": [6.869, 6.869, 4.164], "face": "(100)", "cells_in_the_ending": 1, "outer_planes_before_relaxing": "S, BaS at 1.2 Å, S at 2.5 Å", "on_the_relaxed_bare_face": "each element's outermost atom lies at a depth of 0.0 Å for S and 1.5 Å for Ba", "hse06_gap_eV": 2.45, "r2scan_rvv10_gap_without_spin_orbit_coupling_eV": 1.77, "spin_orbit_coupling_included": true, "bare_ionisation_energy_eV": 5.9, "bare_electron_affinity_eV": 3.44}, "film": {"formula": "Sr2Sn", "space_group": "Pnma", "lattice_lengths_A": [8.388, 5.35, 10.078], "face": "(101)", "cells_in_the_ending": 1, "outer_planes_before_relaxing": "Sr, Sn at 0.4 Å, Sr at 1.0 Å, Sr₂ at 1.5 Å", "on_the_relaxed_bare_face": "each element's outermost atom lies at a depth of 0.0 Å for Sr and 0.5 Å for Sn", "note": "The lattice lengths are the unstrained crystal's, and the bare levels the strained film's.", "hse06_gap_eV": 0.53, "r2scan_rvv10_gap_without_spin_orbit_coupling_eV": 0.47, "spin_orbit_coupling_included": true, "bare_ionisation_energy_eV": 3.23, "bare_electron_affinity_eV": 2.71}, "fit": "2 cells of Sr₂Sn(101) on 5 of BaS₃(100), with [010] along [012], in 143.0 Å² and 216 atoms; the film is strained by +1.5% and +0.4% in the plane and −0.5% along its normal", "values": {"valence_offset_eV": 2.14, "conduction_offset_eV": 0.22, "work_of_separation_J_per_m2": 2.19, "shortest_distance_across_A": 2.51, "interface_dipole_eV": -0.52, "alignment": "staggered (type II), with the lower conduction edge in BaS₃ and the higher valence edge in Sr₂Sn"}, "standard_errors": {}, "definitions": {"valence_offset_eV": "The film's valence edge less the substrate's.", "conduction_offset_eV": "The film's conduction edge less the substrate's.", "work_of_separation_J_per_m2": "The energy to part the interface into two relaxed slabs, with the film still strained.", "shortest_distance_across_A": "The shortest distance between an atom of the substrate and one of the film.", "interface_dipole_eV": "How far joining raises the film's levels against the substrate's, from where a common vacuum level puts them."}, "search": ["the learned potential PET-MAD, with D3's dispersion, relaxed 32 placings of 2 pairs of endings, and has a work of separation of 2.29 J/m² for this one", "BaS₃ ends, before relaxing and in one cell of its face, in S, BaS at 1.2 Å, S at 2.5 Å", "Sr₂Sn ends, before relaxing and in one cell of its face, in Sr, Sn at 0.4 Å, Sr at 1.0 Å, Sr₂ at 1.5 Å"], "other_endings": [], "bonding": "shortest distance across 2.51 Å (Sn–S, the film's atom first); contacts within 1.17 times their covalent radii and 0.7 Å of both atoms' shortest: Sn–S 1.4 per nm² at 2.51–2.59 Å, Sr–S 16.8 per nm² at 2.83–3.46 Å, Sn–Ba 0.7 per nm² at 3.84 Å", "structure": {"cell_A": [[-8.328, 6.869, 0.0], [-12.491, -6.869, 0.0], [0.0, 0.0, 60.48]], "symbols": "S Ba S S S Ba S S S Ba S S S Ba S S S Ba S S S Ba S S S Ba S S S Ba S S S Ba S S S Ba S S S Ba S S S Ba S S S Ba S S S Ba S S S Ba S S S Ba S S S Ba S S S Ba S S S Ba S S S Ba S S S Ba S S S Ba S S S Ba S S S Ba S S S Ba S S S Ba S S S Ba S S S Ba S S S Ba S S S Ba S S Sr Sn Sr Sr Sr Sn Sn Sr Sr Sr Sn Sr Sr Sn Sr Sr Sr Sn Sn Sr Sr Sr Sn Sr Sr Sn Sr Sr Sr Sn Sn Sr Sr Sr Sn Sr Sr Sn Sr Sr Sr Sn Sn Sr Sr Sr Sn Sr Sr Sn Sr Sr Sr Sn Sn Sr Sr Sr Sn Sr Sr Sn Sr Sr Sr Sn Sn Sr Sr Sr Sn Sr Sr Sn Sr Sr Sr Sn Sn Sr Sr Sr Sn Sr Sr Sn Sr Sr Sr Sn Sn Sr Sr Sr Sn Sr", "substrate_atoms": 120, "positions_from_the_learned_potential_A": [[-14.52, 1.43, 7.47], [-8.35, -3.51, 8.94], [-13.4, 0.14, 8.61], [-6.19, -1.16, 9.86], [-14.67, 2.17, 11.01], [-16.68, -0.05, 12.17], [-7.47, -3.46, 12.24], [-6.34, -2.2, 13.43], [-14.48, 1.23, 14.41], [-8.33, -3.43, 15.64], [-13.36, 0.0, 15.64], [-6.15, -1.23, 16.87], [-14.67, 2.2, 17.84], [-16.66, 0.0, 19.07], [-7.46, -3.43, 19.07], [-6.34, -2.2, 20.3], [-14.48, 1.23, 21.27], [-8.33, -3.36, 22.29], [-13.32, 0.0, 22.48], [-6.12, -1.36, 23.65], [-7.41, -3.96, 25.23], [-16.64, -0.08, 25.88], [-8.1, -2.52, 26.59], [-6.57, -1.22, 27.2], [-10.36, 1.43, 7.47], [-12.51, 3.36, 8.94], [-9.24, 0.14, 8.61], [-10.35, 5.71, 9.86], [-10.5, 2.17, 11.01], [-12.52, -0.05, 12.17], [-11.64, 3.41, 12.24], [-10.5, 4.67, 13.43], [-10.31, 1.23, 14.41], [-12.49, 3.43, 15.64], [-9.19, 0.0, 15.64], [-10.31, 5.64, 16.87], [-10.5, 2.2, 17.84], [-12.49, 0.0, 19.07], [-11.63, 3.43, 19.07], [-10.5, 4.67, 20.3], [-10.31, 1.23, 21.27], [-12.48, 3.35, 22.42], [-9.26, 0.01, 22.62], [-10.31, 5.52, 23.71], [-11.9, 1.89, 25.31], [-12.51, -1.63, 26.08], [-11.31, 3.54, 26.53], [-1.98, -0.51, 28.03], [-6.19, 1.43, 7.47], [-8.35, 3.36, 8.94], [-5.07, 0.14, 8.61], [-18.68, -1.16, 9.86], [-6.34, 2.17, 11.01], [-8.36, -0.05, 12.17], [-7.47, 3.41, 12.24], [-6.34, 4.67, 13.43], [-6.15, 1.23, 14.41], [-8.33, 3.43, 15.64], [-5.03, 0.0, 15.64], [-18.64, -1.23, 16.87], [-6.34, 2.2, 17.84], [-8.33, 0.0, 19.07], [-7.46, 3.43, 19.07], [-6.34, 4.67, 20.3], [-6.15, 1.23, 21.27], [-8.26, 3.42, 22.39], [-5.01, -0.06, 22.46], [-18.63, -1.24, 23.77], [-6.35, 2.19, 24.77], [-9.03, 0.75, 26.02], [-7.78, 3.54, 25.57], [-18.17, -1.17, 28.75], [-2.03, 1.43, 7.47], [-4.18, 3.36, 8.94], [-0.91, 0.14, 8.61], [-14.52, -1.16, 9.86], [-14.67, -4.7, 11.01], [-4.19, -0.05, 12.17], [-15.8, -3.46, 12.24], [-14.67, -2.2, 13.43], [-1.99, 1.23, 14.41], [-4.16, 3.43, 15.64], [-0.86, 0.0, 15.64], [-14.48, -1.23, 16.87], [-14.67, -4.67, 17.84], [-4.16, 0.0, 19.07], [-15.79, -3.43, 19.07], [-14.67, -2.2, 20.3], [-1.99, 1.23, 21.27], [-4.16, 3.39, 22.5], [-0.87, -0.04, 22.5], [-14.5, -1.18, 23.75], [-14.63, -4.51, 24.9], [-4.1, -0.16, 25.67], [-15.32, -3.13, 26.34], [-14.44, -0.16, 28.03], [-10.36, -5.43, 7.47], [-12.51, -3.51, 8.94], [-17.56, 0.14, 8.61], [-10.35, -1.16, 9.86], [-10.5, -4.7, 11.01], [-8.36, 6.82, 12.17], [-11.64, -3.46, 12.24], [-10.5, -2.2, 13.43], [-10.31, -5.64, 14.41], [-12.49, -3.43, 15.64], [-17.52, 0.0, 15.64], [-10.31, -1.23, 16.87], [-10.5, -4.67, 17.84], [0.0, 0.0, 19.07], [-11.63, -3.43, 19.07], [-10.5, -2.2, 20.3], [-10.31, -5.64, 21.27], [-12.57, -3.39, 22.3], [-17.49, 0.03, 22.54], [-10.35, -1.35, 23.8], [-10.61, -4.41, 26.43], [-0.02, 0.01, 25.72], [-12.08, -4.58, 27.94], [-10.63, -0.77, 28.34], [-18.16, -1.16, 53.01], [-7.31, -0.67, 52.37], [-14.71, 3.08, 52.58], [-10.31, -4.35, 51.57], [-3.99, -0.88, 51.72], [-8.39, 6.67, 51.37], [-16.12, 1.32, 49.69], [-8.1, -1.6, 49.41], [-18.39, -1.45, 49.14], [-5.66, 1.4, 48.91], [-4.74, -1.74, 48.23], [-10.49, -4.59, 47.84], [-14.96, 2.78, 46.79], [-20.71, -0.07, 46.41], [-3.18, 0.16, 45.83], [-7.07, -0.38, 45.41], [-17.34, -0.19, 45.14], [-9.28, -3.06, 45.04], [-4.43, -1.4, 43.18], [-8.86, 6.03, 43.08], [-14.97, 2.78, 42.81], [-10.53, -4.62, 42.38], [-17.99, -0.96, 41.81], [-7.08, -0.38, 41.43], [-3.22, 0.12, 40.38], [-8.97, -2.73, 39.99], [-16.43, 0.94, 39.42], [-11.99, -6.46, 38.99], [-5.6, -2.85, 38.72], [-5.87, 1.15, 38.62], [-17.68, -0.62, 36.76], [-9.62, -3.49, 36.66], [-3.23, 0.12, 36.39], [-7.12, -0.41, 35.97], [-14.58, 3.26, 35.39], [-12.0, -6.46, 35.01], [-16.47, 0.91, 33.96], [-5.54, 1.43, 33.74], [-4.64, -1.68, 32.98], [-8.6, -2.24, 32.82], [-5.45, 3.87, 31.27], [-10.79, -4.84, 32.2], [-14.64, 3.36, 30.76], [-6.52, -0.3, 29.94], [-16.23, 0.45, 30.17], [-20.61, -0.11, 29.94], [-8.16, 2.54, 29.65], [-9.67, -3.3, 29.12], [-14.0, -4.59, 53.01], [-11.47, 2.77, 52.37], [-10.54, -0.36, 52.58], [-14.48, -0.92, 51.57], [-8.15, 2.56, 51.72], [-4.22, 3.23, 51.37], [-11.96, -2.12, 49.69], [-12.26, 1.83, 49.41], [-14.23, -4.89, 49.14], [-9.82, 4.83, 48.91], [-8.9, 1.69, 48.23], [-14.65, -1.16, 47.84], [-10.79, -0.66, 46.79], [-16.55, -3.51, 46.41], [-7.35, 3.59, 45.83], [-11.24, 3.06, 45.41], [-13.18, -3.63, 45.14], [-13.45, 0.37, 45.04], [-8.6, 2.03, 43.18], [-4.7, 2.6, 43.08], [-10.81, -0.66, 42.81], [-14.69, -1.19, 42.38], [-13.82, -4.39, 41.81], [-11.25, 3.06, 41.43], [-7.39, 3.56, 40.38], [-13.14, 0.71, 39.99], [-12.27, -2.5, 39.42], [-16.16, -3.03, 38.99], [-9.77, 0.59, 38.72], [-10.04, 4.59, 38.62], [-13.52, -4.06, 36.76], [-13.78, -0.06, 36.66], [-7.4, 3.56, 36.39], [-11.29, 3.03, 35.97], [-10.42, -0.18, 35.39], [-16.17, -3.03, 35.01], [-12.31, -2.53, 33.96], [-9.79, 5.0, 33.72], [-8.73, 1.98, 32.96], [-12.8, 1.12, 32.43], [-2.19, 1.47, 32.57], [-14.95, -1.63, 32.37], [-10.01, 0.49, 30.42], [-11.15, 4.06, 29.56], [-14.01, -2.76, 29.31], [-5.59, 3.14, 27.44], [-3.45, 0.96, 29.59], [-13.9, 2.62, 27.42]], "relaxed_positions_A": [[-14.52, 1.43, 7.47], [-8.35, -3.51, 8.94], [-13.4, 0.14, 8.61], [-6.19, -1.16, 9.86], [-14.67, 2.17, 11.01], [-16.68, -0.05, 12.17], [-7.47, -3.46, 12.24], [-6.34, -2.2, 13.43], [-14.48, 1.23, 14.41], [-8.33, -3.43, 15.64], [-13.36, 0.0, 15.64], [-6.15, -1.23, 16.87], [-14.67, 2.2, 17.84], [-16.66, 0.0, 19.07], [-7.46, -3.43, 19.07], [-6.34, -2.2, 20.3], [-14.48, 1.23, 21.27], [-8.32, -3.34, 22.35], [-13.32, -0.02, 22.44], [-6.09, -1.33, 23.65], [-7.22, -3.93, 25.22], [-16.64, 0.03, 25.85], [-8.03, -2.54, 26.59], [-6.54, -1.22, 27.25], [-10.36, 1.43, 7.47], [-12.51, 3.36, 8.94], [-9.24, 0.14, 8.61], [-10.35, 5.71, 9.86], [-10.5, 2.17, 11.01], [-12.52, -0.05, 12.17], [-11.64, 3.41, 12.24], [-10.5, 4.67, 13.43], [-10.31, 1.23, 14.41], [-12.49, 3.43, 15.64], [-9.19, 0.0, 15.64], [-10.31, 5.64, 16.87], [-10.5, 2.2, 17.84], [-12.49, 0.0, 19.07], [-11.63, 3.43, 19.07], [-10.5, 4.67, 20.3], [-10.31, 1.23, 21.27], [-12.46, 3.33, 22.55], [-9.25, -0.01, 22.6], [-10.28, 5.54, 23.74], [-11.84, 1.8, 25.26], [-12.52, -1.58, 26.09], [-11.24, 3.5, 26.44], [-1.93, -0.76, 27.95], [-6.19, 1.43, 7.47], [-8.35, 3.36, 8.94], [-5.07, 0.14, 8.61], [-18.68, -1.16, 9.86], [-6.34, 2.17, 11.01], [-8.36, -0.05, 12.17], [-7.47, 3.41, 12.24], [-6.34, 4.67, 13.43], [-6.15, 1.23, 14.41], [-8.33, 3.43, 15.64], [-5.03, 0.0, 15.64], [-18.64, -1.23, 16.87], [-6.34, 2.2, 17.84], [-8.33, 0.0, 19.07], [-7.46, 3.43, 19.07], [-6.34, 4.67, 20.3], [-6.15, 1.23, 21.27], [-8.24, 3.38, 22.47], [-4.99, -0.04, 22.45], [-18.63, -1.24, 23.72], [-6.3, 2.18, 24.82], [-8.99, 0.87, 26.32], [-7.69, 3.58, 25.55], [-18.35, -0.8, 28.34], [-2.03, 1.43, 7.47], [-4.18, 3.36, 8.94], [-0.91, 0.14, 8.61], [-14.52, -1.16, 9.86], [-14.67, -4.7, 11.01], [-4.19, -0.05, 12.17], [-15.8, -3.46, 12.24], [-14.67, -2.2, 13.43], [-1.99, 1.23, 14.41], [-4.16, 3.43, 15.64], [-0.86, 0.0, 15.64], [-14.48, -1.23, 16.87], [-14.67, -4.67, 17.84], [-4.16, 0.0, 19.07], [-15.79, -3.43, 19.07], [-14.67, -2.2, 20.3], [-1.99, 1.23, 21.27], [-4.14, 3.36, 22.63], [-0.87, -0.05, 22.48], [-14.48, -1.18, 23.72], [-14.61, -4.58, 24.83], [-4.08, -0.13, 25.77], [-15.33, -3.09, 26.14], [-14.49, -0.21, 27.99], [-10.36, -5.43, 7.47], [-12.51, -3.51, 8.94], [-17.56, 0.14, 8.61], [-10.35, -1.16, 9.86], [-10.5, -4.7, 11.01], [-8.36, 6.82, 12.17], [-11.64, -3.46, 12.24], [-10.5, -2.2, 13.43], [-10.31, -5.64, 14.41], [-12.49, -3.43, 15.64], [-17.52, 0.0, 15.64], [-10.31, -1.23, 16.87], [-10.5, -4.67, 17.84], [0.0, 0.0, 19.07], [-11.63, -3.43, 19.07], [-10.5, -2.2, 20.3], [-10.31, -5.64, 21.27], [-12.57, -3.44, 22.37], [-17.48, 0.01, 22.49], [-10.33, -1.34, 23.79], [-10.66, -4.3, 26.25], [0.09, -0.03, 25.81], [-12.15, -4.47, 27.78], [-10.7, -0.81, 28.35], [-18.22, -1.23, 53.01], [-7.36, -0.74, 52.36], [-14.76, 3.01, 52.57], [-10.37, -4.42, 51.57], [-4.04, -0.95, 51.72], [-8.44, 6.6, 51.37], [-16.18, 1.25, 49.69], [-8.15, -1.67, 49.41], [-18.45, -1.52, 49.14], [-5.72, 1.33, 48.9], [-4.79, -1.81, 48.22], [-10.55, -4.66, 47.84], [-15.01, 2.7, 46.79], [-20.76, -0.14, 46.41], [-3.24, 0.09, 45.83], [-7.13, -0.45, 45.41], [-17.39, -0.26, 45.14], [-9.34, -3.13, 45.04], [-4.49, -1.47, 43.18], [-8.92, 5.96, 43.08], [-15.02, 2.71, 42.81], [-10.58, -4.69, 42.38], [-18.04, -1.03, 41.81], [-7.14, -0.45, 41.42], [-3.28, 0.05, 40.38], [-9.03, -2.8, 39.99], [-16.49, 0.87, 39.42], [-12.05, -6.54, 38.99], [-5.66, -2.92, 38.72], [-5.93, 1.08, 38.62], [-17.74, -0.69, 36.76], [-9.67, -3.56, 36.66], [-3.29, 0.05, 36.39], [-7.18, -0.48, 35.96], [-14.63, 3.19, 35.39], [-12.06, -6.53, 35.01], [-16.52, 0.84, 33.96], [-5.62, 1.35, 33.67], [-4.7, -1.79, 33.03], [-8.63, -2.3, 32.79], [-6.09, 4.3, 31.93], [-10.83, -4.93, 32.14], [-14.65, 3.35, 30.68], [-6.41, -0.25, 30.04], [-16.32, 0.4, 30.13], [-20.67, 0.07, 29.81], [-8.07, 2.52, 29.66], [-9.67, -3.34, 29.06], [-14.05, -4.66, 53.01], [-11.52, 2.7, 52.36], [-10.6, -0.43, 52.57], [-14.53, -0.99, 51.57], [-8.21, 2.49, 51.72], [-4.28, 3.16, 51.37], [-12.02, -2.19, 49.69], [-12.31, 1.76, 49.41], [-14.28, -4.96, 49.14], [-9.88, 4.76, 48.9], [-8.96, 1.62, 48.22], [-14.71, -1.23, 47.84], [-10.85, -0.73, 46.79], [-16.6, -3.58, 46.41], [-7.4, 3.52, 45.83], [-11.29, 2.99, 45.41], [-13.23, -3.7, 45.14], [-13.5, 0.3, 45.04], [-8.65, 1.96, 43.18], [-4.75, 2.53, 43.08], [-10.86, -0.73, 42.81], [-14.75, -1.26, 42.38], [-13.88, -4.46, 41.81], [-11.3, 2.99, 41.42], [-7.44, 3.49, 40.38], [-13.19, 0.64, 39.99], [-12.32, -2.57, 39.42], [-16.21, -3.1, 38.99], [-9.82, 0.52, 38.72], [-10.09, 4.52, 38.62], [-13.57, -4.13, 36.76], [-13.84, -0.13, 36.66], [-7.45, 3.49, 36.39], [-11.34, 2.96, 35.96], [-10.47, -0.25, 35.39], [-16.22, -3.1, 35.01], [-12.36, -2.6, 33.96], [-9.77, 4.93, 33.51], [-8.84, 1.82, 32.98], [-12.86, 1.05, 32.43], [-2.33, 1.45, 32.48], [-15.07, -1.7, 32.34], [-9.98, 0.46, 30.39], [-11.05, 4.07, 29.84], [-13.9, -2.7, 29.42], [-5.55, 3.3, 27.56], [-3.32, 0.9, 29.37], [-13.79, 2.57, 27.5]], "largest_force_eV_per_A": 0.047}, "notes_on_the_results": {"warnings": ["The slab of Sr₂Sn carries a field, by which its levels are put 0.20 eV higher at the interface than in its middle. The values are less sure for that.", "Alone, the slab of Sr₂Sn has states deep in its gap, as a face that isn't fully reconstructed does. Its bare levels, the dipole and the work may therefore be far from a real surface's, and so may the line-up where the crystals hardly bond.", "The joined cell has rearranged, moving an atom of S in BaS₃ by 2.2 Å and an atom of Sr in Sr₂Sn by 2.7 Å, and another search could end elsewhere.", "The crystals have begun to react or mix, and the values include that. These atoms have lost at least half of their shortest bonds to their own crystal, and are bonded to the other: 6 S of BaS₃ (from S to Sr), 2 S of BaS₃ (from S to Sn) and 1 Sr of Sr₂Sn (from Sn to S)."]}, "run_times": ["structure search with the learned potential PET-MAD and D3 (216 atoms): 1,003 s on 16 vCPUs (AMD EPYC).", "r²SCAN+rVV10 potentials and edges of a bulk crystal in our DFT code, 2 runs (8 to 12 atoms): 5 to 10 s each on 16 vCPUs (AMD EPYC, Intel Xeon).", "HSE06 band edges of a bulk crystal in our DFT code, 2 runs (8 to 12 atoms): 15 s each on 16 vCPUs (Intel Xeon).", "r²SCAN+rVV10 relaxation of a slab in our DFT code, 3 runs (96 to 216 atoms): 155 to 1,497 s each on 16 vCPUs (Intel Xeon).", "r²SCAN+rVV10 single point of a slab in our DFT code, 3 runs (96 to 216 atoms): 82 to 466 s each on 16 vCPUs (Intel Xeon)."]}